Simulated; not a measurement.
{"reaction": "AlF3 + HCl → AlClF2 + HF", "what": "Protolysis in the gas: the Cl of HCl takes the place of F on Al, and that leaves with its H.", "about": "One reaction of two uncharged molecules in the gas. The first is a precursor for atomic layer or chemical vapour deposition, a fragment of one or the product of its earlier exchanges, and the other a co-reactant, etchant, by-product or radical that it may meet. Such reactions run where doses overlap, and are only analogues of those on a surface. The reaction was listed by rule, so the same pair may react faster in another way, and its molecules may never have been made. Each is taken as a monomer, though some, such as BH3 and many of Al's, dimerise. Formulas show which atoms are joined, and no multiple bonds.", "method": {"program": "PySCF 2.15.1, in Gaussian basis sets with density fitting. Elements beyond Kr have scalar-relativistic core potentials, and lighter ones no relativity.", "search": "The learned potential OrbMol-v2 searched each molecule's shapes, conformers and spins. It sought the path from random guesses with the bonds half made, and by drawing the free molecules together, and followed each saddle down on both sides. Isomers of one complex are taken to interconvert freely.", "structures": "The lowest few forms of each molecule and the lowest path's saddles were relaxed in ωB97X-D3(BJ), in def2-TZVP with def2-SVP on C and H. So were that path's intermediates, and the reactants' complex and the deepest one where the potential binds them by over 34 kJ/mol, in one whole spin. That functional also gave the harmonic vibrations (by finite differences), the dipoles, the Mayer bond orders and the Hirshfeld charges, whose free atoms are spherical, spin-restricted Hartree–Fock ones.", "energies": "Single points on those structures in def2-TZVPD, with no counterpoise correction. ωB97M-V is the main method, and each molecule has the spin that is lowest in it. Open shells are unrestricted, and so is a singlet saddle, pair's complex or molecule with a partly filled d shell, where ωB97X-D3(BJ) finds that lower. Those states were tested for stability only in that functional, from which the others start. The d⁰ molecules of Cr, Ru and Os were tested too, unless a doubt says otherwise, but are taken as open shells only where all four functionals prefer that by 8 kJ/mol or more, since exact exchange favours it. Other singlet molecules are restricted and untested. r²SCAN has no exact exchange, and usually puts barriers too low. Spin–orbit coupling is left out, but for the levels of free O, OH and halogen atoms, which are from separate first-order PBE0 runs in our DFT code.", "CCSD(T)": "On restricted Hartree–Fock orbitals with a frozen core, in def2-TZVPP, plus MP2's change on going to def2-QZVPP. It isn't extrapolated to a complete basis. Transition metals' outer s and p shells, and the d shells of Ga to Br and In to I, are correlated in these valence bases with no counterpoise correction, which overbinds their saddles and complexes (by up to 26 kJ/mol, or 39%, in a few tests in MP2).", "thermal_terms": "Ideal gases at 1 bar, of rigid rotors with unscaled harmonic vibrations, each in one conformer. The entropy of modes under about 100 cm⁻¹ is damped by Grimme's formula. All the methods share these terms.", "rates": "Transition-state theory from the free reactants over each saddle, with Eckart's tunnelling. That is in series with their meeting, as hard spheres 5 Å across, and with the products' parting, by detailed balance with such a meeting (or for a single product, with its falling apart at kT/h). They're forward rates, in the limit of high pressure, with any complex in a steady state. An error of 10 kJ/mol changes one eightfold at 300 °C. The shared entropies' error can be tenfold too, and isn't in the spread."}, "known_errors": ["Against measurements on small molecules, ωB97M-V missed three of our five marks. Its reaction enthalpies are off by 7 kJ/mol on average (8%) in 27 cases with no transition metal, which passed, and by 20 (24%) in 14 with one, which missed. Its 16 rates of abstraction are off threefold on average, which passed. Its 12 other rates are off twentyfold, and their changes between like cases by 106%, which missed. The worst are its only two of transition metals: Ti(NMe2)4 with NH3 is ten million times too slow, for no known reason, and Fe(CO)4 with H2, which changes spin, 20,000 times too fast. Its 20 activation energies are off by 7 kJ/mol (42%), which missed. In that order CCSD(T), which lacks that Ti case, is off by 6%, 16%, elevenfold, eightfold and 21%. Four more cases have no calculated rate. Nearly all the rates are of silanes and germanes, and none is of Mo, W, Ru, Rh or Ir, nor of an exchange between centres, a silylation, an addition to an oxo or a transfer of O.", "In 47 random cases with a rate, most of them small, a separate search from other random starts gave one over ten times higher in 1 (2%), by 300,000 times, and over ten times lower in 2.", "DFT refines only the potential's lowest saddle for a stage, unless that fails. "], "molecules": {"AlF3": {"spin": "singlet", "reacting_bonds": ["Al–F 1.64 Å, order 1.15"], "charges_e": ["Al +0.86"], "dipole_D": 0.0, "symmetry_number": 6}, "HCl": {"spin": "singlet", "reacting_bonds": ["H–Cl 1.28 Å, order 0.99"], "dipole_D": 1.26, "symmetry_number": 1}, "AlClF2": {"spin": "singlet", "reacting_bonds": ["Al–Cl 2.06 Å, order 1.27"], "charges_e": ["Al +0.75"], "dipole_D": 0.44, "symmetry_number": 2}, "HF": {"spin": "singlet", "reacting_bonds": ["H–F 0.93 Å, order 0.97"], "dipole_D": 1.9, "symmetry_number": 1}}, "reaction_enthalpy_at_298_K_kJ_mol": {"ωB97M-V": 23.9, "PW6B95-D3(BJ)": 23.4, "PBE0-D3(BJ)": 18.9, "r²SCAN-D4": 24.7, "CCSD(T)": 26.4, "range": "7.5 kJ/mol, 32% of their mean size", "signs": "agree"}, "of_which_zero_point_kJ_mol": 4.0, "reaction_entropy_at_298_K_J_mol_K": 8.1, "ωB97M-V_reaction_free_energy_at_1_bar_kJ_mol": {"100 °C": 20.8, "200 °C": 20.0, "300 °C": 19.1, "400 °C": 18.1}, "paths": [{"whole_spin": "singlet", "tries": 192, "path": "The lowest found. A lower one may exist.", "stages": [{"saddle_between": "the reactants' complex and the products' complex, by descents in DFT", "imaginary_mode_cm-1": "662i", "enthalpy_over_the_free_reactants_at_298_K_kJ_mol": {"ωB97M-V": -24.4, "PW6B95-D3(BJ)": -25.0, "PBE0-D3(BJ)": -34.3, "r²SCAN-D4": -41.0, "CCSD(T)": -16.7, "range": "24.3 kJ/mol, 86% of their mean size", "signs": "agree"}, "of_which_zero_point_kJ_mol": 1.3, "entropy_at_298_K_J_mol_K": -134.1, "parting": ["Al–F 1.78 Å, order 0.72", "H–Cl 1.50 Å, order 0.55"], "forming": ["Al–Cl 2.28 Å, order 0.69", "H–F 1.25 Å, order 0.33"], "charge_on_the_first_reactants_atoms_e": -0.12, "structure_Å": "Al 0.00 0.00 0.00; F 0.38 1.01 1.23; F 1.07 -1.42 -0.09; F -0.43 0.57 -1.48; Cl -1.38 -1.69 0.68; H 0.04 -2.00 0.31"}], "lowest_complexes_found": [{"what": "the reactants' complex", "enthalpy_over_the_free_reactants_at_298_K_kJ_mol": {"ωB97M-V": -48.4, "PW6B95-D3(BJ)": -48.6, "PBE0-D3(BJ)": -49.2, "r²SCAN-D4": -52.2, "range": "3.8 kJ/mol, 8% of their mean size", "signs": "agree"}, "entropy_at_298_K_J_mol_K": -109.2, "parting": ["Al–F 1.66 Å, order 1.07", "H–Cl 1.29 Å, order 0.93"], "forming": ["Al–Cl 2.46 Å, order 0.42", "H–F 2.52 Å, order 0.00"], "charge_on_the_first_reactants_atoms_e": -0.3}]}], "rates": {"°C": [100, 200, 300, 400], "log10_rate_constant_cm3_per_molecule_and_s": {"ωB97M-V": [-12.2, -11.5, -11.2, -11.2], "PW6B95-D3(BJ)": [-12.1, -11.4, -11.2, -11.2], "PBE0-D3(BJ)": [-11.5, -10.9, -10.6, -10.6], "r²SCAN-D4": [-12.3, -11.5, -11.0, -10.7], "CCSD(T)": [-12.6, -11.9, -11.7, -11.7], "range": [1.1, 1.0, 1.1, 1.1]}, "ωB97M-V_log10_chance_per_collision": [-2.8, -2.2, -1.9, -2.0], "ωB97M-V_limited_at_300_°C_by": "the products' parting, so this is only a ceiling, and the need to line up can make the real rate far lower", "ωB97M-V_tunnelling_factor_at_the_highest_saddle": [1.0, 1.0, 1.0, 1.0]}, "doubts": ["Some of these results are doubtful; see the notes after them."], "notes_on_the_results": {"doubts": ["Its highest saddle lies below the free reactants in electronic energy, where transition-state theory overstates the rate. No barrier was sought on the way into the complex before it."]}, "run_times": ["search over shapes, conformers and spins, with the learned potential OrbMol-v2, 4 runs (2 to 4 atoms): 10 to 13 s each on 4 vCPUs (AMD EPYC).", "ωB97X-D3(BJ) relaxations and vibrations, and single points in four functionals, in PySCF, 4 runs (2 to 4 atoms): 8 to 58 s each on 4 vCPUs (AMD EPYC).", "search for a reaction's path, with the learned potential OrbMol-v2, 2 runs (6 atoms): 86 to 214 s each on 16 vCPUs (AMD EPYC, Intel Xeon).", "ωB97X-D3(BJ) saddle search and vibrations, and single points in four functionals, in PySCF (6 atoms): 349 s on 8 vCPUs (AMD EPYC).", "ωB97X-D3(BJ) relaxation of a complex, its vibrations, and single points in four functionals, in PySCF (6 atoms): 136 s on 8 vCPUs (AMD EPYC).", "CCSD(T) in a triple-zeta basis, and MP2 in that and a quadruple-zeta one, in PySCF (6 atoms): 107 s on 8 vCPUs (AMD EPYC).", "CCSD(T) in a triple-zeta basis, and MP2 in that and a quadruple-zeta one, in PySCF, 4 runs (2 to 4 atoms): 4 to 60 s each on 4 vCPUs (AMD EPYC)."]}